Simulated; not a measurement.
{"title": "Electromigration barriers: the Al antisite with a vacancy in Al3Lu", "crystal": {"formula": "Al3Lu", "structure": "L12", "space group": "Pm-3m (221)", "r²SCAN conventional cell's edges in Å, and its angles": [4.16, 4.16, 4.16, 90.0, 90.0, 90.0]}, "method": "Plane-wave PAW DFT in our DFT code, in a periodic cell of 108 sites, at the perfect crystal's lattice at 0 K, with no spin–orbit coupling or zero-point energy. The learned potential PET-MAD proposed the starting structures, and gives none of the values. Structures and vibrations are r²SCAN's, without spin, with 0.25 eV of Gaussian smearing and k-points about 0.25 Å⁻¹ apart. Energies are single points on an interpolated mesh that is three times as fine, extrapolated from 0.15 eV of smearing to none, each with a search for lower electronic and magnetic states at 0.36 Å⁻¹. PBEsol and RPBE take those structures, scaled to their own volumes of the crystal. The smooth cutoff's middle is 360 eV in r²SCAN and 360 eV in the others. Each energy is corrected to zero pressure, by r²SCAN's stress and bulk modulus. The vibrations of form 2 were run separately, in 3 minutes on an H100, and aren't among its listed runs.", "lab_check": "This method missed its lab check. The main method differed from the measured values of 12 energies of vacancies' formation and migration by 12% on average; 5 elements' activation energies of self-diffusion by 3% on average; 5 elements' diffusion coefficients at high temperatures by a factor of 6.9 on average (all too low); 7 tracers' activation energies in compounds by 27% on average (5 too high); and 4 tracers' diffusion coefficients in compounds by a factor of 110 on average (all too low). Those are in Al, Co, Cu, Mo, MoSi2, Ni2Si, Ni3Al, NiAl, TiAl and W, and we found no firm value for Ru, Rh or Ir. Only the compounds' tracers were outside our limits. Compounds were taken as exactly stoichiometric, though a slight excess of one element can move their energies by more than these misses.", "our_tests": "In r²SCAN, in five or six crystals of high symmetry, cells of over twice the size moved 24 single defects' formation energies by 2% on average (0.13 eV at most), and 10 vacancies' barriers by 2% (0.08 eV). One of those cells' 9 searches for an interstitial missed its lowest form, by 0.2 eV. Denser k-points moved such energies by under 1% on average, and prefactors by up to threefold. A second search, on another potential, repeated 20 of 20 defects' barriers, and VASP's single points differed on 13 by under 1% on average (0.04 eV at most). A search can still miss a lower form or route. ", "about": "As this defect travels it carries 1 Al atom with it and 2 Lu atoms the other way. A migration barrier is the highest saddle of the lowest route found on which the defect advances without end, over the lowest form that has the same atoms, which needn't lie on that route. How much it carries depends on its number too, so the activation energy adds its formation energy, with atoms taken from or given to the bulk. That is an effective energy at 300 °C, with the chemical potentials that the bulk's single defects set at the exact composition. Rates are from classical harmonic transition-state theory, with the forms in equilibrium with each other, and are poor for barriers under about 0.15 eV. All methods use r²SCAN's vibrations of all the free atoms, in which any mode under 1.0 THz counts as that, but for a saddle's unstable one. Diffusion is that of a walk on the listed hops. A hop with no prefactor of its own takes that of r²SCAN's limiting one, and a form with no vibrations of its own takes the entropy of r²SCAN's lowest. The walk's count of parallel paths can be threefold off. The temperatures stand for a working chip, an accelerated test and the hottest step in making its wiring, at zero pressure. The current's force isn't calculated here. Lengths are in Å, volumes in Å³, charges in e and moments in μB. Bader charges are rough, and are left out where the program found their basins unstable.", "search": {"about": "The potential tried hops of near atoms of either element into an empty site, and of two in a chain where one alone fell back. The defect had to stay within about 5 Å across, with at most three further misplaced atoms or empty sites. It sought no saddle over 7 eV. r²SCAN screened the likely hops by single points, and refined the lowest routes by climbing-image elastic bands.", "on the potential": {"forms": 37, "elastic bands": 123}, "in r²SCAN": {"single points": 36, "relaxations": 6, "elastic bands": 7}}, "effective formation energy of its lowest form, eV": {"r²SCAN": 3.02, "PBEsol": 2.9, "RPBE": 2.45, "spread": "0.56 eV, or 20% of their mean size"}, "binding energy of form 1 against its parts far apart (Lu vacancy and Al on Lu's site), in eV, positive if bound": {"r²SCAN": 0.03, "PBEsol": 0.04, "RPBE": 0.02}, "supercell": [[12.4798, 0.0, 0.0], [0.0, 12.4798, 0.0], [0.0, 0.0, 12.4798]], "perfect crystal, in r²SCAN": {"Al": {"mean Bader charge": -0.38, "mean Bader volume": 18.9}, "Lu": {"mean Bader charge": 1.15, "mean Bader volume": 15.3}}, "forms, with energies over each method's lowest": [{"form": 1, "energy, eV": {"r²SCAN": 0.0, "PBEsol": 0.0, "RPBE": 0.0}, "in r²SCAN": {"parts": [{"part": "Lu vacancy", "neighbours": {"Al": "4 at 2.81, 4 at 2.84, 4 at 2.87"}, "neighbours in the perfect cell": {"Al": "12 at 2.94"}, "neighbours' mean Bader charges": {"Al": -0.25}}, {"part": "Al on Lu's site", "neighbours": {"Al": "8 at 2.84, 4 at 2.89"}, "Bader charge": 0.22, "Bader volume": 15.5}], "the parts' distances from each other, from an antisite's lattice site": [4.16], "structure": {"elements, in order": "Al82Lu25", "positions": [[-0.0007, 1.9931, 2.0895], [2.0115, 2.0108, 0.0171], [1.9922, 0.0001, 2.0876], [-0.0002, 2.0087, 6.1656], [1.9878, 1.9872, 4.1415], [2.0088, 0.0001, 6.1654], [-0.0002, 2.0087, 10.4682], [2.0586, 2.0582, 8.3176], [2.0078, -0.0001, 10.4697], [-0.0001, 6.24, 2.0853], [2.0882, 6.24, 0.0011], [2.0592, 4.145, 2.0804], [0.0003, 6.2398, 6.2444], [2.0808, 6.2398, 4.1609], [2.0672, 4.1473, 6.2301], [0.0003, 6.24, 10.3883], [2.0743, 6.2398, 8.3143], [2.0698, 4.1463, 10.4089], [-0.0005, 10.4869, 2.0876], [2.0093, 10.4699, 0.0175], [2.0589, 8.335, 2.08], [-0.0001, 10.4707, 6.1654], [1.9872, 10.4925, 4.1413], [2.0672, 8.3322, 6.2299], [-0.0001, 10.4714, 10.4698], [2.0584, 10.4212, 8.3175], [2.0696, 8.3337, 10.4091], [4.1448, 2.0589, 2.0799], [6.2396, 2.0877, 0.001], [6.2398, -0.0002, 2.0844], [4.1476, 2.0667, 6.2302], [6.2399, 2.0805, 4.1611], [6.2401, -0.0004, 6.2446], [4.1459, 2.0693, 10.4091], [6.2398, 2.0739, 8.3143], [6.2395, 0.0001, 10.3888], [4.1582, 6.2398, 2.0797], [6.2395, 6.24, 0.0003], [6.2398, 4.1584, 2.0796], [4.15, 6.2398, 6.2363], [6.2399, 6.2397, 4.1515], [6.2398, 4.1496, 6.2364], [4.1566, 6.2399, 10.4005], [6.2396, 6.2399, 8.3211], [6.2396, 4.157, 10.4005], [4.1447, 10.4208, 2.0797], [6.2398, 10.392, 0.001], [6.2398, 8.3213, 2.0795], [4.1475, 10.4128, 6.23], [6.24, 10.399, 4.1608], [6.2399, 8.3299, 6.2363], [4.1462, 10.4102, 10.4092], [6.2399, 10.4056, 8.3145], [6.2396, 8.3229, 10.4005], [8.3343, 2.0593, 2.0799], [10.4671, 2.0129, 0.0162], [10.4865, 0.0004, 2.088], [8.3321, 2.067, 6.2302], [10.4916, 1.9879, 4.1415], [10.4707, -0.0002, 6.1653], [8.3332, 2.0699, 10.4089], [10.4209, 2.0587, 8.3172], [10.4708, 0.0001, 10.4681], [8.3215, 6.2399, 2.0796], [10.3919, 6.2403, 0.0009], [10.4204, 4.1452, 2.0803], [8.3297, 6.2399, 6.2364], [10.399, 6.2398, 4.1609], [10.4125, 4.1475, 6.2302], [8.3228, 6.2399, 10.4004], [10.4058, 6.2399, 8.3143], [10.41, 4.1465, 10.4088], [8.3346, 10.4205, 2.0798], [10.4698, 10.4685, 0.0171], [10.4208, 8.3351, 2.0801], [8.3325, 10.4125, 6.23], [10.4923, 10.4921, 4.1411], [10.4125, 8.3319, 6.23], [8.3333, 10.4098, 10.4091], [10.4211, 10.4208, 8.3171], [10.4104, 8.3338, 10.4091], [-0.0022, 0.0031, 0.0668], [0.0, -0.0002, 8.3031], [0.0001, 4.1911, -0.0001], [0.0, 4.1669, 4.1568], [0.0, 4.1464, 8.3231], [0.0001, 8.2882, -0.0001], [0.0001, 8.3121, 4.157], [0.0001, 8.3332, 8.3227], [4.1903, -0.0001, -0.0002], [4.1679, -0.0001, 4.1567], [4.1465, -0.0002, 8.3233], [4.1455, 4.1458, 0.0082], [4.1461, 4.1456, 4.1503], [4.1424, 4.1421, 8.3181], [4.1458, 8.334, 0.0082], [4.1459, 8.334, 4.1502], [4.1423, 8.3375, 8.3181], [8.2896, 0.0, -0.0004], [8.3127, -0.0001, 4.1565], [8.333, -0.0002, 8.3235], [8.3337, 4.146, 0.008], [8.3336, 4.146, 4.1505], [8.3371, 4.1424, 8.3181], [8.3337, 8.3338, 0.0081], [8.3338, 8.3338, 4.1502], [8.3373, 8.3372, 8.3182]]}}}, {"form": 2, "energy, eV": {"r²SCAN": 0.04, "PBEsol": 0.03, "RPBE": 0.02}, "in r²SCAN": {"parts": ["Lu vacancy", "Al on Lu's site"], "the parts' distances from each other, from an antisite's lattice site": [5.88], "its vibrations' entropy over form 1's, with thermal expansion, in k": 0.2, "its share of these defects at 300 °C": 0.53}}, {"form": 3, "energy, eV": {"r²SCAN": 1.53, "PBEsol": 1.38, "RPBE": 1.2}, "in r²SCAN": {"parts": ["Al vacancy", "Al on Lu's site", "Al on Lu's site"], "the parts' distances from each other, from an antisite's lattice site": [2.94, 5.09, 5.88]}}, {"form": 4, "energy, eV": {"r²SCAN": 2.78, "PBEsol": 2.58, "RPBE": 2.27}, "in r²SCAN": {"parts": ["Lu vacancy", "Al on Lu's site", "Al on Lu's site", "Lu on Al's site"], "the parts' distances from each other, from an antisite's lattice site": [4.16, 5.88, 2.94, 4.16, 2.94, 5.09]}}, {"form": 5, "energy, eV": {"r²SCAN": 2.82, "PBEsol": 2.61, "RPBE": 2.3}, "in r²SCAN": {"parts": ["Lu vacancy", "Al on Lu's site", "Al on Lu's site", "Lu on Al's site"], "the parts' distances from each other, from an antisite's lattice site": [4.16, 4.16, 2.94, 5.88, 2.94, 5.09]}}, {"form": 6, "energy, eV": {"r²SCAN": 3.73, "PBEsol": 3.35, "RPBE": 2.98}, "in r²SCAN": {"parts": ["Al vacancy", "Al on Lu's site", "Al on Lu's site", "Al on Lu's site", "Lu on Al's site"], "the parts' distances from each other, from an antisite's lattice site": [2.94, 2.94, 5.09, 4.16, 4.16, 4.16, 2.94, 5.88, 2.94, 5.09]}}], "hops, with energies likewise": [{"hop": 1, "from form": 2, "to form": 3, "moves": ["Al goes 2.94 Å along about ⟨011⟩, from Al's site to Lu's site", "Al goes 2.93 Å along about ⟨101⟩, from Al's site to Al's site"], "saddle, eV": {"r²SCAN": 2.44, "PBEsol": 2.23, "RPBE": 1.99}}, {"hop": 2, "from form": 1, "to form": 1, "moves": ["Al goes 4.03 Å along about ⟨001⟩, from Lu's site to Lu's site"], "saddle, eV": {"r²SCAN": 2.49, "PBEsol": 2.49, "RPBE": 2.27}}, {"hop": 3, "from form": 4, "to form": 1, "moves": ["Al goes 2.94 Å along about ⟨110⟩, from Lu's site to Al's site", "Lu goes 2.55 Å along about ⟨1-10⟩, from Al's site to Lu's site"], "saddle, eV": {"r²SCAN": 3.07, "PBEsol": 2.86, "RPBE": 2.51}}, {"hop": 4, "from form": 5, "to form": 2, "moves": ["Al goes 2.93 Å along about ⟨1-10⟩, from Lu's site to Al's site", "Lu goes 2.56 Å along about ⟨110⟩, from Al's site to Lu's site"], "saddle, eV": {"r²SCAN": 3.2, "PBEsol": 2.95, "RPBE": 2.61}, "note": "To within 0.15 Å, its saddle is also that of hop 5, and they share its rate in the diffusion."}, {"hop": 5, "from form": 3, "to form": 5, "moves": ["Lu goes 2.52 Å along about ⟨110⟩, from Lu's site to Al's site"], "saddle, eV": {"r²SCAN": 3.2, "PBEsol": 2.95, "RPBE": 2.61}, "note": "To within 0.15 Å, its saddle is also that of hop 4, and they share its rate in the diffusion."}, {"hop": 6, "from form": 6, "to form": 4, "moves": ["Al goes 2.24 Å along about ⟨110⟩, from Lu's site to Al's site"], "saddle, eV": {"r²SCAN": 3.73, "PBEsol": 3.35, "RPBE": 2.97}, "r²SCAN Vineyard prefactor from form 1, THz": 360.0}, {"hop": 7, "from form": 5, "to form": 6, "moves": ["Al goes 2.23 Å, from Al's site to Lu's site"], "saddle, eV": {"r²SCAN": 3.74, "PBEsol": 3.35, "RPBE": 2.97}, "r²SCAN Vineyard prefactor from form 1, THz": 410.0}], "directions": {"in any direction": {"the hops in one period of r²SCAN's route, each in some orientation and sense": [7, 6, 3, 2, 3, 6, 7, 4, 1, 5], "limiting hop": {"r²SCAN": 7, "PBEsol": 7, "RPBE": 7}, "migration barrier, eV": {"r²SCAN": 3.74, "PBEsol": 3.35, "RPBE": 2.97, "spread": "0.76 eV, or 23% of their mean size"}, "activation energy, with its formation, eV": {"r²SCAN": 6.76, "PBEsol": 6.25, "RPBE": 5.43, "spread": "1.33 eV, or 22% of their mean size"}, "r²SCAN migration volume": 13.9, "rates": {"r²SCAN unstable mode, i THz": 2.1, "r²SCAN Vineyard prefactor from form 1, in the fixed cell, THz": 410.0, "prefactor with thermal expansion, as used, THz": 19000.0, "log10 of the passages over one such saddle each way, per second, over the number of defects in the lowest form": {"100 °C": {"r²SCAN": -34.2, "PBEsol": -29.0, "RPBE": -23.9, "spread": 10.3}, "300 °C": {"r²SCAN": -16.6, "PBEsol": -13.2, "RPBE": -9.9, "spread": 6.7}, "400 °C": {"r²SCAN": -11.7, "PBEsol": -8.8, "RPBE": -6.0, "spread": 5.7}}}, "log10 of the defect's own diffusion coefficient at 300 °C, in cm²/s": {"r²SCAN": -32.2, "PBEsol": -28.8, "RPBE": -25.6}, "limiting saddle, in r²SCAN": {"moving atoms": [{"element": "Al", "off the straight line": 0.04, "neighbours": {"Al": "1 at 2.64, 1 at 2.66, 1 at 2.69, 1 at 2.71, 1 at 2.86, 1 at 3.25", "Lu": "1 at 2.91"}, "Bader charge": -0.03, "Bader volume": 19.5}], "structure": {"elements, in order": "Al82Lu25", "positions": [[-0.101, 2.0156, 1.9145], [2.0244, 2.0348, 0.0456], [1.9906, -0.0478, 2.0077], [-0.077, 2.0771, 6.2852], [-0.4184, 3.8393, 4.1095], [2.0114, -0.0201, 6.2235], [0.0055, 2.0119, 10.4807], [2.0547, 2.0694, 8.2934], [2.0418, 0.0076, 10.4666], [0.0009, 6.1761, 2.1338], [2.0848, 6.2346, 0.0176], [1.9978, 4.205, 2.1102], [0.0087, 6.1684, 6.2017], [1.9932, 6.1269, 4.1683], [1.9814, 4.1505, 6.1788], [-0.007, 6.2602, 10.3917], [2.0679, 6.2284, 8.2967], [2.0915, 4.1499, 10.4096], [-0.0073, 10.486, 2.0578], [2.0356, 10.4529, 0.0179], [2.052, 8.3333, 2.0815], [0.0036, 10.4801, 6.2069], [1.9457, 10.5986, 4.1368], [2.0619, 8.3285, 6.2326], [0.0019, 10.447, 10.4755], [2.0725, 10.4163, 8.3197], [2.0785, 8.3262, 10.4101], [4.1466, 2.0717, 2.0848], [6.2388, 2.0977, 0.0061], [6.2589, 0.0103, 2.0841], [4.1035, 2.0753, 6.2107], [6.2912, 2.0791, 4.1628], [6.2583, 0.0081, 6.2449], [4.149, 2.0797, 10.4064], [6.2376, 2.0805, 8.3098], [6.2288, -0.0069, 10.3871], [4.1552, 6.2401, 2.0861], [6.2347, 6.2506, 0.0126], [6.2529, 4.1579, 2.0757], [4.142, 6.2346, 6.2297], [6.2669, 6.2512, 4.1528], [6.2509, 4.1518, 6.2404], [4.1586, 6.2438, 10.3986], [6.2353, 6.2441, 8.3096], [6.2265, 4.1763, 10.3955], [4.1572, 10.4193, 2.0709], [6.2361, 10.3856, 0.0114], [6.2428, 8.3253, 2.0973], [4.1563, 10.4121, 6.2426], [6.2768, 10.4054, 4.166], [6.243, 8.3317, 6.2233], [4.1449, 10.4006, 10.4073], [6.2376, 10.3983, 8.3007], [6.2345, 8.3159, 10.3972], [8.3661, 2.0789, 2.0493], [10.4362, 2.0398, -0.0407], [10.4262, -0.0242, 1.9041], [8.3695, 2.0784, 6.2561], [11.7363, 0.6071, 4.1083], [10.4118, -0.0191, 6.323], [8.2949, 2.0831, 10.4088], [10.4153, 2.0689, 8.3673], [10.4456, -0.0013, 10.4805], [8.3358, 6.2316, 2.0899], [10.3892, 6.2424, 0.014], [10.4024, 4.1667, 2.008], [8.3466, 6.2302, 6.2288], [10.4883, 6.1813, 4.1678], [10.4273, 4.1682, 6.2871], [8.3139, 6.2526, 10.3973], [10.4097, 6.2391, 8.3003], [10.3794, 4.1575, 10.4096], [8.338, 10.4277, 2.0783], [10.4434, 10.4384, 0.0013], [10.4436, 8.3279, 2.0807], [8.3389, 10.42, 6.2355], [10.5264, 10.491, 4.1453], [10.4368, 8.3277, 6.2352], [8.3292, 10.3952, 10.4102], [10.4128, 10.4078, 8.3363], [10.4011, 8.3321, 10.4112], [0.0113, -0.0381, -0.0169], [-0.0017, -0.0155, 8.3747], [-0.0088, 4.2133, -0.0625], [1.8087, 2.0083, 4.083], [-0.007, 4.1575, 8.3976], [0.0013, 8.2849, -0.0027], [0.0204, 8.3331, 4.1613], [0.0043, 8.3327, 8.334], [4.2045, 0.0032, -0.011], [4.2204, -0.025, 4.1564], [4.1524, 0.0057, 8.3318], [4.1571, 4.1597, 0.0009], [4.211, 4.1764, 4.1498], [4.1443, 4.1481, 8.318], [4.1423, 8.3242, 0.0198], [4.1302, 8.3451, 4.1533], [4.137, 8.3249, 8.3064], [8.2636, -0.0011, -0.0241], [8.3926, 0.0319, 4.1547], [8.3203, 0.0016, 8.3497], [8.3028, 4.1703, -0.0142], [8.375, 4.1302, 4.1532], [8.3198, 4.1562, 8.3319], [8.3351, 8.3249, 0.026], [8.3667, 8.338, 4.1534], [8.3453, 8.3292, 8.3023]]}}}}, "for reference, copper's vacancy, calculated alike": {"migration barrier, eV": {"r²SCAN": 0.81, "PBEsol": 0.82, "RPBE": 0.69}, "activation energy, with its formation, eV": {"r²SCAN": 1.96, "PBEsol": 2.07, "RPBE": 1.68}}, "run_times": ["r²SCAN relaxation of the crystal, and its stresses in each functional, in our DFT code (4 atoms): 30 s on 16 vCPUs (AMD EPYC).", "r²SCAN relaxation in our DFT code (108 atoms): 10 s on 16 vCPUs (AMD EPYC).", "r²SCAN single point, with a search for lower electronic states, in our DFT code (108 atoms): 158 s on 16 vCPUs (AMD EPYC).", "PBEsol single point, with a search for lower electronic states, in our DFT code, 3 runs (107 to 108 atoms): 10 s each on one H200.", "RPBE single point, with a search for lower electronic states, in our DFT code, 3 runs (107 to 108 atoms): 10 to 11 s each on one H200.", "r²SCAN vibrations in our DFT code, 3 runs (107 to 108 atoms): 9 to 82 s each on one H200.", "search for forms and paths on a learned potential, 2 runs (107 atoms): 1,078 to 1,728 s each on 16 vCPUs (AMD EPYC).", "r²SCAN single points on proposed structures in our DFT code (107 atoms): 7 s on one H200.", "r²SCAN relaxation in our DFT code, 2 runs (107 atoms): 7 to 9 s each on one H200.", "r²SCAN single point, with a search for lower electronic states, in our DFT code, 2 runs (107 atoms): 12 to 13 s each on one H200.", "r²SCAN single points on proposed structures in our DFT code, 6 runs (107 atoms): 13 to 27 s each on one H100.", "r²SCAN relaxation in our DFT code, 4 runs (107 atoms): 9 to 18 s each on one H100.", "r²SCAN climbing-image elastic band in our DFT code, 7 runs (107 atoms): 17 to 33 s each on one H100.", "r²SCAN single point, with a search for lower electronic states, in our DFT code, 11 runs (107 atoms): 14 to 23 s each on one H100.", "PBEsol single point, with a search for lower electronic states, in our DFT code, 11 runs (107 atoms): 12 to 21 s each on one H100.", "RPBE single point, with a search for lower electronic states, in our DFT code, 11 runs (107 atoms): 12 to 21 s each on one H100.", "r²SCAN vibrations, for some of the atoms, in our DFT code, 14 runs (107 atoms): 86 to 101 s each on one H100."]}